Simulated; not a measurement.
{"material": "I-42d ZnSnP₂(110) on R-3m Ba₃V₂O₈(01-12)", "family": "junctions of semiconductors and insulators", "design": {"substrate": "Ba3V2O8", "film": "ZnSnP2", "fit": 1}, "method": "One abrupt interface between two stoichiometric slabs in vacuum, at 0 K, with the film strained to the substrate. Indices are on the axes of each space group's standard setting. Each crystal was relaxed beforehand in r²SCAN+rVV10 in VASP. The learned potential PET-MAD ranked its faces and endings, and with D3 chose the arrangement, and but for magnetic metals and some other magnets set the film's thinning and inner displacements and each slab's far face, which DFT holds as they are. r²SCAN+rVV10 in our DFT code (PAW, 480 eV, dipole correction) relaxed up to 6 Å on each side of the interface, and the same atoms of each slab alone, for up to three pairs of endings. The values are those of the pair with the highest work of separation less the cost of its two cuts, which is the potential's less what the bare slabs gain in DFT. Band edges are those of the unstrained bulk crystals in HSE06, plus any spin–orbit shift from r²SCAN in VASP, lined up by the atoms' potentials in each slab's middle, and followed to the interface along any field there.", "check_against_measurements": {"summary": "The valence offsets were compared with published measurements on 103 pairs, whatever face was measured, and the conduction offsets on 40, many of them derived from measured gaps. They were 0.91 and 0.93 eV off (root mean square). Half of the valence offsets were within 0.38 eV, but 19 missed by over 1 eV, and the worst by 3.9 eV. Sorted afterwards, those with a face that is said to be made neutral by a partly filled plane, or with a warning of a field, did no better than predicting no change, and those with a gap of over 6 eV were about 1.2 eV off. The work and the dipole are unchecked. About a fifth of the library was added after this comparison: most of its magnets, ordered alloys and semimetals, every crystal of over 24 atoms, and those with Pr, Nd or a noble gas.", "properties": {"valence offset": {"bar": "missed, with a mean error in a change of 0.92 eV, against a bar of 0.35 and 1.76 for predicting no change", "least_change_taken_as_resolved": "0.95 eV"}, "conduction offset": {"bar": "missed, with a mean error in a change of 0.70 eV, against a bar of 0.35 and 1.42 for predicting no change", "least_change_taken_as_resolved": "0.95 eV"}}}, "known_limit": "Our DFT code often warns that a k-mesh, which is shifted off Γ, lacks the crystal's symmetry. For 107 bulk crystals with that warning, the HSE06 gaps were within 0.1 eV of VASP's. Its effect on the slabs is untested.", "warnings": ["Nothing tests how far the two crystals would react in time, or whether this interface could be grown. Other faces, endings or oxygen contents can give very different values."], "substrate": {"formula": "Ba3V2O8", "space_group": "R-3m", "lattice_lengths_A": [5.751, 5.751, 21.286], "face": "(01-12)", "cells_in_the_ending": 1, "outer_planes_before_relaxing": "BaO, O at 0.5 Å, V at 1.2 Å, BaO₄ at 2.1 Å", "on_the_relaxed_bare_face": "each element's outermost atom lies at a depth of 0.0 Å for O, 0.6 Å for Ba and 1.3 Å for V", "hse06_gap_eV": 5.34, "r2scan_rvv10_gap_without_spin_orbit_coupling_eV": 4.16, "spin_orbit_coupling_included": true, "bare_ionisation_energy_eV": 6.83, "bare_electron_affinity_eV": 1.49}, "film": {"formula": "ZnSnP2", "space_group": "I-42d", "lattice_lengths_A": [5.631, 5.631, 11.285], "face": "(110)", "cells_in_the_ending": 1, "outer_planes_before_relaxing": "ZnSnP₂, ZnSnP₂ at 2.1 Å", "on_the_relaxed_bare_face": "each element's outermost atom lies at a depth of 0.0 Å for P, 0.7 Å for Sn and 0.7 Å for Zn", "note": "The lattice lengths are the unstrained crystal's, and the bare levels the strained film's.", "hse06_gap_eV": 1.72, "r2scan_rvv10_gap_without_spin_orbit_coupling_eV": 1.29, "spin_orbit_coupling_included": true, "bare_ionisation_energy_eV": 5.62, "bare_electron_affinity_eV": 3.9}, "fit": "2 cells of ZnSnP₂(110) on 2 of Ba₃V₂O₈(01-12), with [1-10] along [01-1-1], in 90.1 Å² and 200 atoms; the film is strained by +1.9% and −1.6% in the plane and −0.4% along its normal", "values": {"valence_offset_eV": 3.16, "conduction_offset_eV": -0.46, "work_of_separation_J_per_m2": 0.92, "shortest_distance_across_A": 2.12, "interface_dipole_eV": 1.96, "alignment": "straddling (type I), with the lower conduction edge in ZnSnP₂ and the higher valence edge in ZnSnP₂"}, "standard_errors": {}, "definitions": {"valence_offset_eV": "The film's valence edge less the substrate's.", "conduction_offset_eV": "The film's conduction edge less the substrate's.", "work_of_separation_J_per_m2": "The energy to part the interface into two relaxed slabs, with the film still strained.", "shortest_distance_across_A": "The shortest distance between an atom of the substrate and one of the film.", "interface_dipole_eV": "How far joining raises the film's levels against the substrate's, from where a common vacuum level puts them."}, "search": ["the learned potential PET-MAD, with D3's dispersion, relaxed 32 placings, and has a work of separation of 0.96 J/m² for this one", "Ba₃V₂O₈ ends, before relaxing and in one cell of its face, in BaO, O at 0.5 Å, V at 1.2 Å, BaO₄ at 2.1 Å", "ZnSnP₂ ends, before relaxing and in one cell of its face, in ZnSnP₂, ZnSnP₂ at 2.1 Å"], "other_endings": [], "bonding": "shortest distance across 2.12 Å (Sn–O, the film's atom first); contacts within 1.17 times their covalent radii and 0.7 Å of both atoms' shortest: Sn–O 2.2 per nm² at 2.12–2.14 Å, Zn–O 1.1 per nm² at 2.20 Å, P–Ba 4.4 per nm² at 3.07–3.22 Å", "structure": {"cell_A": [[0.0, 7.834, 0.0], [-11.502, 0.0, 0.0], [0.0, 0.0, 56.0]], "symbols": "O Ba O V O O Ba O O V O Ba O O Ba O V O O Ba O O V O Ba O O Ba O V O O Ba O O V O Ba O O Ba O V O O Ba O O V O Ba O O Ba O V O O Ba O O V O Ba O O Ba O V O O Ba O O V O Ba O O Ba O V O O Ba O O V O Ba O O Ba O V O O Ba O O V O Ba O P Zn Sn P P Zn Sn P P Zn Sn P P Zn Sn P P Zn Sn P P Zn Sn P P Zn Sn P P Zn Sn P P Zn Sn P P Zn Sn P P Zn Sn P P Zn Sn P P Zn Sn P P Zn Sn P P Zn Sn P P Zn Sn P P Zn Sn P P Zn Sn P P Zn Sn P P Zn Sn P P Zn Sn P P Zn Sn P P Zn Sn P P Zn Sn P", "substrate_atoms": 104, "positions_from_the_learned_potential_A": [[-5.76, 6.18, 7.22], [-2.88, 5.49, 7.79], [-5.78, 1.03, 8.03], [-5.76, 7.28, 8.51], [-4.29, 3.85, 9.32], [-1.46, 3.85, 9.33], [-2.87, 1.53, 9.55], [-1.45, 7.01, 9.48], [-4.3, 7.02, 9.46], [-5.75, 3.64, 10.2], [-11.5, 2.11, 10.96], [-2.87, 5.39, 11.31], [-5.75, 4.82, 11.45], [-2.88, 0.28, 11.88], [-5.75, 7.56, 12.04], [-2.87, 3.01, 12.38], [-2.88, 1.48, 13.1], [-1.48, 5.93, 13.79], [-4.27, 5.93, 13.79], [-5.75, 3.61, 13.94], [-4.27, 1.3, 14.08], [-1.48, 1.3, 14.08], [-2.88, 5.74, 14.77], [-2.88, 4.2, 15.5], [-0.0, 7.49, 15.79], [-2.88, 6.95, 15.99], [-5.75, 2.38, 16.4], [-2.88, 1.84, 16.6], [-5.75, 5.14, 16.89], [-5.75, 3.59, 17.61], [-4.35, 0.2, 18.31], [-1.4, 0.2, 18.31], [-2.88, 5.72, 18.45], [-1.4, 3.41, 18.59], [-4.35, 3.41, 18.59], [-5.75, 0.02, 19.28], [-11.49, 6.3, 19.98], [-2.88, 1.76, 20.31], [-5.76, 1.2, 20.54], [-2.89, 4.48, 20.89], [-5.76, 3.95, 21.01], [-2.91, 7.24, 21.36], [-2.89, 5.71, 22.09], [-1.5, 2.17, 22.9], [-4.24, 2.11, 23.07], [-5.85, 7.75, 22.94], [-4.35, 5.52, 22.97], [-1.43, 5.54, 22.96], [-2.8, 2.0, 23.98], [-2.59, 0.49, 24.85], [-0.16, 4.0, 24.61], [-2.7, 3.33, 25.05], [-0.01, 6.18, 7.22], [-8.63, 5.49, 7.79], [-0.03, 1.03, 8.03], [-0.01, 7.28, 8.51], [-10.04, 3.85, 9.32], [-7.21, 3.85, 9.33], [-8.62, 1.53, 9.55], [-7.2, 7.01, 9.48], [-10.05, 7.02, 9.46], [-11.5, 3.64, 10.2], [-5.75, 2.11, 10.96], [-8.62, 5.39, 11.31], [-0.0, 4.82, 11.45], [-8.63, 0.28, 11.88], [-11.5, 7.56, 12.04], [-8.62, 3.01, 12.38], [-8.63, 1.48, 13.1], [-7.23, 5.93, 13.79], [-10.03, 5.93, 13.79], [0.0, 3.61, 13.94], [-10.03, 1.3, 14.08], [-7.23, 1.3, 14.08], [-8.63, 5.74, 14.77], [-8.63, 4.2, 15.5], [-5.75, 7.49, 15.79], [-8.63, 6.95, 15.99], [0.0, 2.38, 16.4], [-8.63, 1.84, 16.6], [-11.5, 5.14, 16.89], [0.0, 3.59, 17.61], [-10.1, 0.2, 18.31], [-7.15, 0.2, 18.31], [-8.63, 5.72, 18.45], [-7.15, 3.41, 18.59], [-10.1, 3.41, 18.59], [0.0, 0.02, 19.28], [-5.78, 6.3, 19.98], [-8.63, 1.76, 20.31], [-11.48, 1.2, 20.55], [-8.65, 4.5, 20.87], [-0.0, 3.95, 21.04], [-8.68, 7.27, 21.52], [-8.65, 5.67, 22.13], [-7.27, 2.24, 22.87], [-10.0, 2.23, 23.14], [-11.41, 7.75, 22.94], [-10.1, 5.42, 23.0], [-7.19, 5.46, 22.98], [-8.53, 2.09, 24.0], [-8.36, 0.58, 24.76], [-5.72, 3.94, 24.53], [-8.29, 3.41, 25.15], [-7.6, 7.8, 48.72], [-0.67, 1.93, 48.12], [-6.43, 2.07, 48.14], [-1.91, 0.11, 48.78], [-4.61, 6.01, 46.65], [-3.11, 0.02, 46.7], [-3.19, 3.94, 46.58], [-4.6, 1.87, 46.47], [-1.76, 7.78, 44.7], [-6.06, 1.98, 44.56], [-0.3, 1.99, 44.57], [-7.51, 0.11, 44.49], [-4.62, 2.08, 42.69], [-3.18, 3.95, 42.6], [-3.17, 0.03, 42.6], [-4.62, 5.81, 42.51], [-7.5, 7.77, 40.71], [-0.3, 1.99, 40.62], [-6.05, 1.99, 40.62], [-1.75, 0.12, 40.53], [-4.62, 5.99, 38.72], [-3.18, 0.03, 38.63], [-3.17, 3.95, 38.63], [-4.62, 1.9, 38.54], [-1.74, 7.77, 36.74], [-6.05, 1.99, 36.65], [-0.3, 1.99, 36.65], [-7.5, 0.12, 36.56], [-4.62, 2.08, 34.75], [-3.18, 3.95, 34.67], [-3.17, 0.03, 34.67], [-4.62, 5.81, 34.58], [-7.5, 7.77, 32.77], [-0.3, 1.99, 32.68], [-6.05, 1.99, 32.68], [-1.75, 0.12, 32.59], [-4.63, 6.0, 30.81], [-3.16, 0.01, 30.67], [-3.17, 3.97, 30.68], [-4.6, 1.9, 30.64], [-1.74, 7.74, 28.77], [-6.06, 1.95, 28.8], [-0.34, 1.96, 28.83], [-7.52, 0.14, 28.58], [-4.9, 2.02, 26.84], [-3.38, 3.8, 27.01], [-3.33, 0.18, 26.81], [-4.57, 5.87, 26.67], [-1.85, 3.89, 48.72], [-6.42, 5.84, 48.12], [-0.68, 5.99, 48.14], [-7.67, 4.03, 48.78], [-10.36, 2.09, 46.65], [-8.86, 3.94, 46.7], [-8.95, 0.02, 46.58], [-10.35, 5.78, 46.47], [-7.51, 3.86, 44.7], [-0.31, 5.9, 44.56], [-6.05, 5.91, 44.57], [-1.76, 4.03, 44.49], [-10.37, 5.99, 42.69], [-8.93, 0.03, 42.6], [-8.92, 3.95, 42.6], [-10.37, 1.9, 42.51], [-1.74, 3.86, 40.71], [-6.05, 5.9, 40.62], [-0.3, 5.91, 40.62], [-7.5, 4.03, 40.53], [-10.37, 2.08, 38.72], [-8.93, 3.95, 38.63], [-8.92, 0.03, 38.63], [-10.37, 5.81, 38.54], [-7.5, 3.86, 36.74], [-0.3, 5.9, 36.65], [-6.05, 5.91, 36.65], [-1.75, 4.03, 36.56], [-10.37, 5.99, 34.75], [-8.93, 0.03, 34.67], [-8.92, 3.95, 34.67], [-10.37, 1.9, 34.58], [-1.74, 3.86, 32.77], [-6.05, 5.9, 32.68], [-0.3, 5.91, 32.68], [-7.5, 4.03, 32.59], [-10.34, 2.07, 30.84], [-8.94, 3.97, 30.71], [-8.92, 0.01, 30.67], [-10.41, 5.82, 30.59], [-7.43, 3.87, 28.87], [-0.21, 5.94, 28.58], [-6.02, 5.96, 28.7], [-1.7, 4.05, 28.63], [-10.37, 6.02, 26.66], [-9.01, 0.07, 26.68], [-9.1, 3.93, 27.02], [-10.52, 1.89, 26.77]], "relaxed_positions_A": [[-5.76, 6.18, 7.22], [-2.88, 5.49, 7.79], [-5.78, 1.03, 8.03], [-5.76, 7.28, 8.51], [-4.29, 3.85, 9.32], [-1.46, 3.85, 9.33], [-2.87, 1.53, 9.55], [-1.45, 7.01, 9.48], [-4.3, 7.02, 9.46], [-5.75, 3.64, 10.2], [-11.5, 2.11, 10.96], [-2.87, 5.39, 11.31], [-5.75, 4.82, 11.45], [-2.88, 0.28, 11.88], [-5.75, 7.56, 12.04], [-2.87, 3.01, 12.38], [-2.88, 1.48, 13.1], [-1.48, 5.93, 13.79], [-4.27, 5.93, 13.79], [-5.75, 3.61, 13.94], [-4.27, 1.3, 14.08], [-1.48, 1.3, 14.08], [-2.88, 5.74, 14.77], [-2.88, 4.2, 15.5], [0.0, 7.49, 15.79], [-2.88, 6.95, 15.99], [-5.75, 2.38, 16.4], [-2.88, 1.84, 16.6], [-5.75, 5.14, 16.89], [-5.75, 3.59, 17.61], [-4.35, 0.2, 18.31], [-1.4, 0.2, 18.31], [-2.88, 5.72, 18.45], [-1.4, 3.41, 18.59], [-4.35, 3.41, 18.59], [-5.75, 0.02, 19.28], [-11.48, 6.29, 19.93], [-2.88, 1.75, 20.34], [-5.76, 1.2, 20.54], [-2.88, 4.44, 20.9], [-5.76, 3.96, 21.03], [-2.92, 7.18, 21.19], [-2.9, 5.72, 22.04], [-1.48, 2.19, 22.87], [-4.22, 2.08, 23.01], [-5.92, 7.77, 22.98], [-4.36, 5.56, 22.92], [-1.44, 5.61, 22.94], [-2.79, 2.01, 23.95], [-2.53, 0.52, 24.84], [-0.21, 4.06, 24.62], [-2.73, 3.36, 24.98], [-0.01, 6.18, 7.22], [-8.63, 5.49, 7.79], [-0.03, 1.03, 8.03], [-0.01, 7.28, 8.51], [-10.04, 3.85, 9.32], [-7.21, 3.85, 9.33], [-8.62, 1.53, 9.55], [-7.2, 7.01, 9.48], [-10.05, 7.02, 9.46], [-11.5, 3.64, 10.2], [-5.75, 2.11, 10.96], [-8.62, 5.39, 11.31], [0.0, 4.82, 11.45], [-8.63, 0.28, 11.88], [-11.5, 7.56, 12.04], [-8.62, 3.01, 12.38], [-8.63, 1.48, 13.1], [-7.23, 5.93, 13.79], [-10.03, 5.93, 13.79], [0.0, 3.61, 13.94], [-10.03, 1.3, 14.08], [-7.23, 1.3, 14.08], [-8.63, 5.74, 14.77], [-8.63, 4.2, 15.5], [-5.75, 7.49, 15.79], [-8.63, 6.95, 15.99], [0.0, 2.38, 16.4], [-8.63, 1.84, 16.6], [-11.5, 5.14, 16.89], [0.0, 3.59, 17.61], [-10.1, 0.2, 18.31], [-7.15, 0.2, 18.31], [-8.63, 5.72, 18.45], [-7.15, 3.41, 18.59], [-10.1, 3.41, 18.59], [0.0, 0.02, 19.28], [-5.79, 6.29, 19.95], [-8.63, 1.76, 20.34], [-11.47, 1.19, 20.55], [-8.65, 4.5, 20.86], [-0.0, 3.95, 21.07], [-8.66, 7.26, 21.5], [-8.66, 5.67, 22.13], [-7.26, 2.29, 22.83], [-9.99, 2.31, 23.08], [-11.36, 7.8, 23.05], [-10.11, 5.44, 22.98], [-7.21, 5.46, 22.99], [-8.53, 2.15, 23.96], [-8.38, 0.61, 24.66], [-5.68, 3.95, 24.52], [-8.26, 3.44, 25.13], [-7.59, 7.82, 48.7], [-0.65, 1.95, 48.1], [-6.41, 2.09, 48.12], [-1.9, 0.13, 48.76], [-4.59, 6.02, 46.63], [-3.1, 0.04, 46.69], [-3.18, 3.96, 46.57], [-4.58, 1.88, 46.45], [-1.75, 7.8, 44.68], [-6.05, 2.0, 44.55], [-0.28, 2.01, 44.56], [-7.5, 0.13, 44.47], [-4.6, 2.1, 42.67], [-3.16, 3.96, 42.58], [-3.15, 0.05, 42.58], [-4.6, 5.83, 42.49], [-7.48, 7.79, 40.69], [-0.28, 2.0, 40.6], [-6.03, 2.01, 40.6], [-1.73, 0.14, 40.51], [-4.6, 6.01, 38.71], [-3.16, 0.05, 38.62], [-3.15, 3.97, 38.62], [-4.6, 1.92, 38.53], [-1.73, 7.79, 36.72], [-6.03, 2.0, 36.63], [-0.28, 2.01, 36.63], [-7.48, 0.14, 36.54], [-4.6, 2.1, 34.74], [-3.16, 3.96, 34.65], [-3.15, 0.05, 34.65], [-4.6, 5.83, 34.56], [-7.48, 7.79, 32.75], [-0.28, 2.0, 32.67], [-6.03, 2.01, 32.67], [-1.73, 0.14, 32.58], [-4.62, 6.03, 30.78], [-3.14, 0.03, 30.67], [-3.15, 4.0, 30.68], [-4.57, 1.92, 30.62], [-1.71, 7.73, 28.75], [-6.02, 1.97, 28.79], [-0.33, 1.98, 28.8], [-7.5, 0.17, 28.58], [-4.89, 2.0, 26.79], [-3.42, 3.8, 27.02], [-3.29, 0.19, 26.81], [-4.56, 5.89, 26.62], [-1.84, 3.91, 48.7], [-6.4, 5.86, 48.1], [-0.66, 6.0, 48.12], [-7.65, 4.05, 48.76], [-10.35, 2.11, 46.63], [-8.85, 3.96, 46.69], [-8.93, 0.04, 46.57], [-10.33, 5.8, 46.45], [-7.5, 3.88, 44.68], [-0.3, 5.92, 44.55], [-6.03, 5.93, 44.56], [-1.75, 4.05, 44.47], [-10.35, 6.01, 42.67], [-8.91, 0.05, 42.58], [-8.91, 3.97, 42.58], [-10.35, 1.92, 42.49], [-1.73, 3.88, 40.69], [-6.03, 5.92, 40.6], [-0.28, 5.93, 40.6], [-7.48, 4.05, 40.51], [-10.35, 2.1, 38.71], [-8.91, 3.96, 38.62], [-8.91, 0.05, 38.62], [-10.35, 5.83, 38.53], [-7.48, 3.88, 36.72], [-0.28, 5.92, 36.63], [-6.03, 5.93, 36.63], [-1.73, 4.05, 36.54], [-10.35, 6.01, 34.74], [-8.91, 0.05, 34.65], [-8.91, 3.97, 34.65], [-10.35, 1.92, 34.56], [-1.73, 3.88, 32.75], [-6.03, 5.92, 32.67], [-0.28, 5.93, 32.67], [-7.48, 4.05, 32.58], [-10.34, 2.1, 30.8], [-8.91, 3.98, 30.69], [-8.92, 0.03, 30.67], [-10.38, 5.82, 30.57], [-7.41, 3.88, 28.82], [-0.17, 5.94, 28.56], [-6.02, 5.98, 28.67], [-1.7, 4.08, 28.59], [-10.37, 6.07, 26.59], [-9.01, 0.11, 26.74], [-9.1, 3.97, 27.0], [-10.52, 1.92, 26.7]], "largest_force_eV_per_A": 0.046}, "run_times": ["structure search with the learned potential PET-MAD and D3 (200 atoms): 518 s on 16 vCPUs (AMD EPYC).", "r²SCAN+rVV10 potentials and edges of a bulk crystal in our DFT code, 2 runs (8 to 13 atoms): 6 to 7 s each on 16 vCPUs (AMD EPYC).", "HSE06 band edges of a bulk crystal in our DFT code, 2 runs (8 to 13 atoms): 9 to 21 s each on 16 vCPUs (AMD EPYC).", "r²SCAN+rVV10 relaxation of a slab in our DFT code, 3 runs (96 to 200 atoms): 77 to 1,355 s each on 16 vCPUs (Intel Xeon).", "r²SCAN+rVV10 single point of a slab in our DFT code, 3 runs (96 to 200 atoms): 94 to 426 s each on 16 vCPUs (Intel Xeon)."]}